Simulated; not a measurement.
{"reaction": "Ni(tmeda)Cl2 + AlI3 → Ni(tmeda)ClI + AlClI2", "what": "Exchange of ligands in the gas: Cl on Ni changes places with I on the Al of AlI3.", "abbreviations": {"tmeda": "tetramethylethylenediamine, C6H16N2"}, "about": "One reaction of two uncharged molecules in the gas. The first is a precursor for atomic layer or chemical vapour deposition, a fragment of one or the product of its earlier exchanges, and the other a co-reactant, etchant, by-product or radical that it may meet. Such reactions run where doses overlap, and are only analogues of those on a surface. The reaction was listed by rule, so the same pair may react faster in another way, and its molecules may never have been made. Each is taken as a monomer, though some, such as BH3 and many of Al's, dimerise. Formulas show which atoms are joined, and no multiple bonds.", "method": {"program": "PySCF 2.15.1, in Gaussian basis sets with density fitting. Elements beyond Kr have scalar-relativistic core potentials, and lighter ones no relativity.", "search": "The learned potential OrbMol-v2 searched each molecule's shapes, conformers and spins. It sought the path from random guesses with the bonds half made, and by drawing the free molecules together, and followed each saddle down on both sides. Isomers of one complex are taken to interconvert freely.", "structures": "The lowest few forms of each molecule and the lowest path's saddles were relaxed in ωB97X-D3(BJ), in def2-TZVP with def2-SVP on C and H. So were that path's intermediates, and the reactants' complex and the deepest one where the potential binds them by over 34 kJ/mol, in one whole spin. That functional also gave the harmonic vibrations (by finite differences), the dipoles, the Mayer bond orders and the Hirshfeld charges, whose free atoms are spherical, spin-restricted Hartree–Fock ones.", "energies": "Single points on those structures in def2-TZVPD, with no counterpoise correction. ωB97M-V is the main method, and each molecule has the spin that is lowest in it. Open shells are unrestricted, and so is a singlet saddle, pair's complex or molecule with a partly filled d shell, where ωB97X-D3(BJ) finds that lower. Those states were tested for stability only in that functional, from which the others start. The d⁰ molecules of Cr, Ru and Os were tested too, unless a doubt says otherwise, but are taken as open shells only where all four functionals prefer that by 8 kJ/mol or more, since exact exchange favours it. Other singlet molecules are restricted and untested. r²SCAN has no exact exchange, and usually puts barriers too low. Spin–orbit coupling is left out, but for the levels of free O, OH and halogen atoms, which are from separate first-order PBE0 runs in our DFT code.", "thermal_terms": "Ideal gases at 1 bar, of rigid rotors with unscaled harmonic vibrations, each in one conformer. The entropy of modes under about 100 cm⁻¹ is damped by Grimme's formula. All the methods share these terms.", "rates": "Transition-state theory from the free reactants over each saddle, with Eckart's tunnelling. That is in series with their meeting, as hard spheres 5 Å across, and with the products' parting, by detailed balance with such a meeting (or for a single product, with its falling apart at kT/h). They're forward rates, in the limit of high pressure, with any complex in a steady state. An error of 10 kJ/mol changes one eightfold at 300 °C. The shared entropies' error can be tenfold too, and isn't in the spread."}, "known_errors": ["Against measurements on small molecules, ωB97M-V missed three of our five marks. Its reaction enthalpies are off by 7 kJ/mol on average (8%) in 27 cases with no transition metal, which passed, and by 20 (24%) in 14 with one, which missed. Its 16 rates of abstraction are off threefold on average, which passed. Its 12 other rates are off twentyfold, and their changes between like cases by 106%, which missed. The worst are its only two of transition metals: Ti(NMe2)4 with NH3 is ten million times too slow, for no known reason, and Fe(CO)4 with H2, which changes spin, 20,000 times too fast. Its 20 activation energies are off by 7 kJ/mol (42%), which missed. In that order CCSD(T), which lacks that Ti case, is off by 6%, 16%, elevenfold, eightfold and 21%. Four more cases have no calculated rate. Nearly all the rates are of silanes and germanes, and none is of Mo, W, Ru, Rh or Ir, nor of an exchange between centres, a silylation, an addition to an oxo or a transfer of O.", "In 47 random cases with a rate, most of them small, a separate search from other random starts gave one over ten times higher in 1 (2%), by 300,000 times, and over ten times lower in 2.", "DFT refines only the potential's lowest saddle for a stage, unless that fails. "], "molecules": {"Ni(tmeda)Cl2": {"spin": "triplet", "reacting_bonds": ["Ni–Cl 2.21 Å, order 0.83"], "charges_e": ["Ni +0.28"], "dipole_D": 8.09, "symmetry_number": 2}, "AlI3": {"spin": "singlet", "reacting_bonds": ["Al–I 2.43 Å, order 1.29"], "charges_e": ["Al +0.35"], "dipole_D": 0.01, "symmetry_number": 6}, "Ni(tmeda)ClI": {"spin": "triplet", "reacting_bonds": ["Ni–I 2.52 Å, order 0.90"], "charges_e": ["Ni +0.24"], "dipole_D": 8.64, "symmetry_number": 1}, "AlClI2": {"spin": "singlet", "reacting_bonds": ["Al–Cl 2.07 Å, order 1.26"], "charges_e": ["Al +0.41"], "dipole_D": 0.55, "symmetry_number": 2}}, "reaction_enthalpy_at_298_K_kJ_mol": {"ωB97M-V": -27.5, "PW6B95-D3(BJ)": -25.8, "PBE0-D3(BJ)": -25.3, "r²SCAN-D4": -26.9, "range": "2.2 kJ/mol, 8% of their mean size", "signs": "agree"}, "of_which_zero_point_kJ_mol": 0.7, "reaction_entropy_at_298_K_J_mol_K": 11.8, "ωB97M-V_reaction_free_energy_at_1_bar_kJ_mol": {"100 °C": -31.9, "200 °C": -33.0, "300 °C": -34.2, "400 °C": -35.3}, "paths": [{"whole_spin": "triplet", "tries": 88, "path": "The lowest found. A lower one may exist.", "stages": [{"no_barrier": "On the potential the free reactants can fall together into an intermediate with both the old and the new bonds with no barrier. ωB97X-D3(BJ) single points at 23 places on that approach, from -27 to -166 kJ/mol over those molecules in their lowest spins, show none over 4 kJ/mol, though one between two of them wouldn't show, and that functional and basis tend to bind more than ωB97M-V does."}, {"no_barrier": "On the potential the free products can fall together into an intermediate with both the old and the new bonds with no barrier. ωB97X-D3(BJ) single points at 23 places on that approach, from +7 to -135 kJ/mol over those molecules in their lowest spins, show none over 4 kJ/mol, though one between two of them wouldn't show, and that functional and basis tend to bind more than ωB97M-V does."}], "lowest_complexes_found": [{"what": "the products' complex", "enthalpy_over_the_free_reactants_at_298_K_kJ_mol": {"ωB97M-V": -167.2, "PW6B95-D3(BJ)": -169.8, "PBE0-D3(BJ)": -163.3, "r²SCAN-D4": -160.5, "range": "9.3 kJ/mol, 6% of their mean size", "signs": "agree"}, "entropy_at_298_K_J_mol_K": -192.5, "parting": ["Ni–Cl 2.49 Å, order 0.36", "Al–I 4.89 Å, order 0.00"], "forming": ["Ni–I 2.55 Å, order 0.90", "Al–Cl 2.18 Å, order 0.87"], "other_bonds_between_the_two": ["Cl–Al 2.19 Å, order 0.87"], "charge_on_the_first_reactants_atoms_e": 0.41, "spin_on_them": 1.84}, {"what": "an intermediate with both the old and the new bonds", "enthalpy_over_the_free_reactants_at_298_K_kJ_mol": {"ωB97M-V": -139.5, "PW6B95-D3(BJ)": -146.4, "PBE0-D3(BJ)": -137.9, "r²SCAN-D4": -130.5, "range": "15.9 kJ/mol, 11% of their mean size", "signs": "agree"}, "entropy_at_298_K_J_mol_K": -191.3, "parting": ["Ni–Cl 2.51 Å, order 0.34", "Al–I 2.53 Å, order 0.86"], "forming": ["Ni–I 2.75 Å, order 0.46", "Al–Cl 2.18 Å, order 0.88"], "charge_on_the_first_reactants_atoms_e": 0.17, "spin_on_them": 1.93}, {"what": "the reactants' complex", "enthalpy_over_the_free_reactants_at_298_K_kJ_mol": {"ωB97M-V": -123.0, "PW6B95-D3(BJ)": -123.2, "PBE0-D3(BJ)": -127.5, "r²SCAN-D4": -119.4, "range": "8.1 kJ/mol, 7% of their mean size", "signs": "agree"}, "entropy_at_298_K_J_mol_K": -184.3, "parting": ["Ni–Cl 2.34 Å, order 0.56", "Al–I 2.51 Å, order 1.01"], "forming": ["Ni–I 4.88 Å, order 0.00", "Al–Cl 2.26 Å, order 0.74"], "charge_on_the_first_reactants_atoms_e": 0.37, "spin_on_them": 2.0}]}], "rates": {"no_saddle": "The methods enter only by the reaction's free energy, so their agreement says nothing of the rate's error.", "°C": [100, 200, 300, 400], "log10_rate_constant_cm3_per_molecule_and_s": {"hard spheres": [-9.7, -9.7, -9.7, -9.6]}, "ωB97M-V_log10_chance_per_collision": [0.0, 0.0, 0.0, 0.0], "ωB97M-V_limited_at_300_°C_by": "the reactants' meeting, so this is only a ceiling, and the need to line up can make the real rate far lower"}, "doubts": ["Some of these results are doubtful; see the notes after them."], "notes_on_the_results": {"doubts": ["At 100 °C and 1 bar a complex's free energy in ωB97M-V is 62 kJ/mol under both the free reactants' and the products'. So once collisions have cooled it the pair can be held there, and the products may come far more slowly than this rate, which counts only free reactants."]}, "run_times": ["search over shapes, conformers and spins, with the learned potential OrbMol-v2, 2 runs (27 atoms): 150 to 155 s each on 16 vCPUs (AMD EPYC).", "ωB97X-D3(BJ) relaxations and vibrations, and single points in four functionals, in PySCF, 2 runs (27 atoms): 5,583 to 6,794 s each on 16 vCPUs (AMD EPYC, Intel Xeon).", "search over shapes, conformers and spins, with the learned potential OrbMol-v2, 2 runs (4 atoms): 13 to 14 s each on 4 vCPUs (AMD EPYC).", "ωB97X-D3(BJ) relaxations and vibrations, and single points in four functionals, in PySCF, 2 runs (4 atoms): 91 to 127 s each on 8 vCPUs (AMD EPYC).", "search for a reaction's path, with the learned potential OrbMol-v2 (31 atoms): 1,445 s on 16 vCPUs (AMD EPYC).", "ωB97X-D3(BJ) single points along a path, in PySCF, 2 runs (31 atoms): 6,580 to 13,157 s each on 32 vCPUs (AMD EPYC, Intel Xeon).", "ωB97X-D3(BJ) relaxation of a complex, its vibrations, and single points in four functionals, in PySCF, 3 runs (31 atoms): 15,225 to 20,790 s each on 32 vCPUs (AMD EPYC)."]}